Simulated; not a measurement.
{"material": "Fm-3m Pt(111) on P6₃mc PbI₂(0001) [4H polytype]", "family": "metals on semiconductors and insulators", "design": {"substrate": "PbI2", "film": "Pt", "fit": 1}, "method": "One abrupt interface between two stoichiometric slabs in vacuum, at 0 K, with the film strained to the substrate. Indices are on the axes of each space group's standard setting. Each crystal was relaxed beforehand in r²SCAN+rVV10 in VASP. The learned potential PET-MAD ranked its faces and endings, and with D3 chose the arrangement, and but for magnetic metals and some other magnets set the film's thinning and inner displacements and each slab's far face, which DFT holds as they are. r²SCAN+rVV10 in our DFT code (PAW, 480 eV, dipole correction) relaxed up to 6 Å on each side of the interface, and the same atoms of each slab alone, for up to three pairs of endings. The values are those of the pair with the highest work of separation less the cost of its two cuts, which is the potential's less what the bare slabs gain in DFT. Band edges are those of the unstrained bulk crystals in HSE06, plus any spin–orbit shift, lined up by the atoms' potentials in each slab's middle, and followed to the interface along any field there. The spin–orbit shifts of PbI₂ are HSE06's own, on that build. They're how far the whole zone's edges move, against the mean potential, when the coupling is turned on.", "check_against_measurements": {"summary": "The barriers were compared with published measurements on 249 pairs, whatever face was measured and with a pair's two barriers related by its measured gap, and were 0.45 eV off for electrons and 0.53 for holes (root mean square), with the largest misses on wide gaps. Their differences between two substrates under one metal beat predicting none, though for electrons only narrowly without the gaps of over 5 eV, but those between two metals on one substrate didn't: they were 0.44 eV off against 0.38, though 70% of those measured at 0.2 eV or more had the right sign. The works were compared with those of 62 pairs, mostly from liquid drops on ceramics or glass and then raised by 28% (the median by which the solid metals' calculated surface energies exceed their liquids' measured surface tensions), and were 0.76 J/m² too high on average, most of all on nitrides, SiC and diamond, and their differences were worse than predicting none (1.04 against 0.54 J/m²). The dipole is unchecked. Where two metals' barriers were calculated to differ by 0.65 eV or more, the measured difference was typically a third of that, so a ranking of metals is the calculation's, and may not hold in real contacts. The 25 electron barriers that were calculated at 0.6 eV or less, with 1.5 eV or more for holes, were 0.5 eV too low on average. About a fifth of the library was added after this comparison: most of its magnets, ordered alloys and semimetals, every crystal of over 24 atoms, and those with Pr, Nd or a noble gas. Eleven electron barriers with those metals, seven of them Cr's, were then 0.77 eV off, or 0.43 without Cr on BN, which was 2.2 eV too low. Three more were stopped unfinished.", "properties": {"electron barrier": {"bar": "missed, with an error in a change of substrate of 0.63 eV, against a bar of 0.40 and 1.31 for predicting no change", "least_change_taken_as_resolved": "0.65 eV"}, "hole barrier": {"bar": "missed, with an error in a change of substrate of 0.80 eV, against a bar of 0.40 and 1.71 for predicting no change", "least_change_taken_as_resolved": "0.8 eV"}}, "failed": {"a barrier's change between two metals on one substrate": "an error of 0.44 eV, against a bar of 0.40 and 0.38 for predicting no change", "work of separation": "an error in a change of 1.04 J/m², against a bar of 0.45 and 0.54 for predicting no change"}}, "known_limit": "Against measurements of liquid metals on crystals with a gap, this method's works of separation did worse than predicting no change. They are those of ideal, clean faces, and can be many times the measured ones, above all on diamond, SiC and nitrides.", "warnings": ["Nothing tests how far the two crystals would react in time, or whether this interface could be grown. Other faces, endings or oxygen contents can give very different values."], "caution": "Some of these results are doubtful; see the notes after them.", "substrate": {"formula": "PbI2", "space_group": "P6_3mc", "lattice_lengths_A": [4.57, 4.57, 14.122], "face": "(0001)", "cells_in_the_ending": 1, "outer_planes_before_relaxing": "I, Pb at 1.9 Å", "on_the_relaxed_bare_face": "each element's outermost atom lies at a depth of 0.0 Å for I and 1.9 Å for Pb", "hse06_gap_eV": 2.05, "r2scan_rvv10_gap_without_spin_orbit_coupling_eV": 2.59, "spin_orbit_coupling_included": true, "bare_ionisation_energy_eV": 6.45, "bare_electron_affinity_eV": 4.4}, "film": {"formula": "Pt", "space_group": "Fm-3m", "lattice_lengths_A": [3.935, 3.935, 3.935], "face": "(111)", "cells_in_the_ending": 1, "outer_planes_before_relaxing": "Pt, Pt at 2.3 Å", "note": "The lattice lengths are the unstrained crystal's, and the bare levels the strained film's.", "bare_work_function_eV": 5.86}, "fit": "19 cells of Pt(111) on 7 of PbI₂(0001), with [2-53] along [5-4-10], in 126.6 Å² and 198 atoms; the film is strained by −0.3% and −0.3% in the plane and +0.6% along its normal", "values": {"electron_barrier_eV": 0.27, "hole_barrier_eV": 1.78, "work_of_separation_J_per_m2": 0.58, "shortest_distance_across_A": 2.74, "interface_dipole_eV": 1.19}, "standard_errors": {}, "definitions": {"electron_barrier_eV": "The substrate's conduction edge less the Fermi level.", "hole_barrier_eV": "The Fermi level less the substrate's valence edge.", "work_of_separation_J_per_m2": "The energy to part the interface into two relaxed slabs, with the film still strained.", "shortest_distance_across_A": "The shortest distance between an atom of the substrate and one of the film.", "interface_dipole_eV": "How far joining raises the film's levels against the substrate's, from where a common vacuum level puts them."}, "search": ["the learned potential PET-MAD, with D3's dispersion, relaxed 32 placings, and has a work of separation of 0.53 J/m² for this one", "PbI₂ ends, before relaxing and in one cell of its face, in I, Pb at 1.9 Å", "this PbI₂ is the 4H polytype, with four planes of anions to a repeat"], "other_endings": [], "bonding": "shortest distance across 2.74 Å (Pt–I, the film's atom first); contacts within 1.17 times their covalent radii and 0.7 Å of both atoms' shortest: Pt–I 5.5 per nm² at 2.74–3.00 Å", "structure": {"cell_A": [[-2.285, 11.872, 0.0], [-9.139, -7.915, 0.0], [0.0, 0.0, 53.76]], "symbols": "I Pb I I Pb I I Pb I I Pb I I Pb I I Pb I I Pb I I Pb I I Pb I I Pb I I Pb I I Pb I I Pb I I Pb I I Pb I I Pb I I Pb I I Pb I I Pb I I Pb I I Pb I I Pb I I Pb I I Pb I I Pb I I Pb I I Pb I I Pb I Pt Pt Pt Pt Pt Pt Pt Pt Pt Pt Pt Pt Pt Pt Pt Pt Pt Pt Pt Pt Pt Pt Pt Pt Pt Pt Pt Pt Pt Pt Pt Pt Pt Pt Pt Pt Pt Pt Pt Pt Pt Pt Pt Pt Pt Pt Pt Pt Pt Pt Pt Pt Pt Pt Pt Pt Pt Pt Pt Pt Pt Pt Pt Pt Pt Pt Pt Pt Pt Pt Pt Pt Pt Pt Pt Pt Pt Pt Pt Pt Pt Pt Pt Pt Pt Pt Pt Pt Pt Pt Pt Pt Pt Pt Pt Pt Pt Pt Pt Pt Pt Pt Pt Pt Pt Pt Pt Pt Pt Pt Pt Pt Pt Pt", "substrate_atoms": 84, "positions_from_the_learned_potential_A": [[-6.86, -1.32, 7.32], [-4.57, -2.64, 9.21], [-6.86, -3.96, 11.08], [-4.57, -2.64, 14.41], [-6.85, -1.32, 16.3], [-6.85, -3.96, 18.18], [-6.85, -1.32, 21.47], [-4.57, -2.64, 23.36], [-6.85, -3.96, 25.24], [-4.65, -2.6, 28.6], [-6.88, -1.3, 30.57], [-6.77, -4.06, 32.33], [-9.14, 2.63, 7.32], [-6.86, 1.31, 9.21], [-9.14, -0.0, 11.08], [-6.85, 1.32, 14.41], [-9.14, 2.64, 16.3], [-9.14, 0.0, 18.18], [-9.14, 2.64, 21.47], [-6.85, 1.32, 23.36], [-9.14, 0.0, 25.24], [-6.87, 1.25, 28.59], [-9.16, 2.63, 30.39], [-9.32, -0.01, 32.33], [-4.57, 2.63, 7.32], [-2.29, 1.31, 9.21], [-4.57, -0.0, 11.08], [-2.28, 1.32, 14.41], [-4.57, 2.64, 16.3], [-4.57, 0.0, 18.18], [-4.57, 2.64, 21.47], [-2.28, 1.32, 23.36], [-4.57, 0.0, 25.24], [-2.24, 1.35, 28.53], [-4.56, 2.68, 30.33], [-4.54, 0.17, 32.32], [-6.86, 6.59, 7.32], [-4.57, 5.27, 9.21], [-6.86, 3.95, 11.08], [-4.57, 5.28, 14.41], [-6.85, 6.6, 16.3], [-6.85, 3.96, 18.18], [-6.85, 6.6, 21.47], [-4.57, 5.28, 23.36], [-6.85, 3.96, 25.24], [-4.59, 5.3, 28.46], [-6.85, 6.57, 30.36], [-6.84, 3.88, 32.29], [-9.14, -5.28, 7.32], [-9.14, 5.27, 9.21], [-2.29, 11.87, 11.08], [-9.14, 5.28, 14.41], [-9.14, -5.28, 16.3], [0.0, 0.0, 18.18], [-9.14, -5.28, 21.47], [-9.14, 5.28, 23.36], [0.0, 0.0, 25.24], [-9.16, 5.25, 28.54], [-9.14, -5.23, 30.4], [-0.01, 0.04, 32.28], [-2.29, 6.59, 7.32], [-9.14, -2.64, 9.21], [-2.29, 3.95, 11.08], [-9.14, -2.64, 14.41], [-2.28, 6.6, 16.3], [-2.28, 3.96, 18.18], [-2.28, 6.6, 21.47], [-9.14, -2.64, 23.36], [-2.28, 3.96, 25.24], [-9.11, -2.56, 28.6], [-2.36, 6.61, 30.35], [-2.28, 4.0, 32.28], [-2.29, -1.32, 7.32], [-2.29, 9.23, 9.21], [-4.57, 7.91, 11.08], [-2.28, 9.23, 14.41], [-2.28, -1.32, 16.3], [-4.57, 7.92, 18.18], [-2.28, -1.32, 21.47], [-2.28, 9.23, 23.36], [-4.57, 7.92, 25.24], [-2.34, 9.29, 28.54], [-2.33, -1.27, 30.41], [-4.67, 7.98, 32.3], [-8.97, -3.53, 46.44], [-7.41, -3.87, 44.14], [-1.4, 4.74, 41.87], [-8.98, -3.52, 39.62], [-7.42, -3.87, 37.38], [-7.9, -2.33, 35.08], [-4.53, 5.43, 46.44], [-2.96, 5.08, 44.14], [-6.09, 5.78, 41.87], [-4.53, 5.43, 39.63], [-2.97, 5.09, 37.37], [-3.45, 6.61, 35.09], [-2.48, 3.56, 46.44], [-0.91, 3.21, 44.14], [-4.04, 3.9, 41.87], [-2.49, 3.55, 39.61], [-0.93, 3.22, 37.37], [-1.4, 4.74, 35.02], [-0.44, 1.68, 46.44], [-8.01, -6.58, 44.14], [-2.0, 2.03, 41.87], [-0.44, 1.68, 39.62], [-8.03, -6.59, 37.36], [-8.52, -5.04, 35.1], [-6.93, -5.4, 46.44], [-7.65, 6.12, 44.14], [-8.49, -5.05, 41.87], [-6.93, -5.4, 39.62], [-7.67, 6.14, 37.35], [-5.86, -4.22, 35.0], [-7.17, 4.6, 46.44], [-5.6, 4.25, 44.14], [-8.73, 4.94, 41.87], [-7.17, 4.6, 39.61], [-5.61, 4.25, 37.36], [-6.09, 5.79, 35.09], [-5.13, 2.72, 46.44], [-3.56, 2.38, 44.14], [-6.69, 3.07, 41.87], [-5.13, 2.72, 39.61], [-3.58, 2.36, 37.35], [-4.06, 3.92, 35.08], [-3.08, 0.85, 46.44], [-1.52, 0.5, 44.14], [-4.64, 1.2, 41.87], [-3.09, 0.85, 39.62], [-1.52, 0.5, 37.36], [-2.01, 2.03, 35.08], [-3.32, 10.85, 46.44], [-10.9, 2.58, 44.14], [-2.6, -0.68, 41.87], [-3.33, 10.85, 39.62], [-10.91, 2.59, 37.36], [-9.1, -7.75, 35.01], [-10.42, 1.06, 46.44], [-8.85, 0.71, 44.14], [-2.84, 9.32, 41.87], [-10.42, 1.05, 39.62], [-8.86, 0.71, 37.38], [-9.34, 2.25, 35.1], [-9.82, 3.76, 46.44], [-8.25, 3.42, 44.14], [-9.09, -7.76, 41.87], [-9.82, 3.76, 39.62], [-8.25, 3.42, 37.37], [-8.75, 4.95, 35.08], [-7.77, 1.89, 46.44], [-6.21, 1.54, 44.14], [-9.33, 2.24, 41.87], [-7.77, 1.89, 39.62], [-6.21, 1.56, 37.31], [-6.71, 3.08, 34.99], [-5.73, 0.01, 46.44], [-4.16, -0.33, 44.14], [-7.29, 0.36, 41.87], [-5.74, 0.02, 39.61], [-4.17, -0.34, 37.38], [-4.64, 1.21, 35.01], [-3.68, -1.86, 46.44], [-4.4, 9.67, 44.14], [-5.24, -1.51, 41.87], [-3.69, -1.87, 39.61], [-4.42, 9.65, 37.36], [-2.61, -0.68, 35.1], [-3.92, 8.14, 46.44], [-2.36, 7.79, 44.14], [-5.48, 8.49, 41.87], [-3.92, 8.14, 39.61], [-2.35, 7.79, 37.35], [-2.85, 9.33, 35.08], [-1.88, 6.26, 46.44], [-9.45, -2.0, 44.14], [-3.44, 6.61, 41.87], [-1.88, 6.26, 39.61], [-9.47, -2.0, 37.32], [-9.95, -0.45, 35.0], [-8.37, -0.82, 46.44], [-6.81, -1.17, 44.14], [-9.93, -0.47, 41.87], [-8.38, -0.83, 39.6], [-6.81, -1.16, 37.36], [-7.3, 0.37, 35.07], [-6.33, -2.69, 46.44], [-4.76, -3.04, 44.14], [-7.89, -2.35, 41.87], [-6.32, -2.69, 39.6], [-4.76, -3.05, 37.3], [-5.27, -1.5, 35.06], [-6.57, 7.3, 46.44], [-5.0, 6.96, 44.14], [-5.85, -4.22, 41.87], [-6.57, 7.31, 39.6], [-5.01, 6.95, 37.37], [-5.49, 8.5, 34.98]], "relaxed_positions_A": [[-6.86, -1.32, 7.32], [-4.57, -2.64, 9.21], [-6.86, -3.96, 11.08], [-4.57, -2.64, 14.41], [-6.85, -1.32, 16.3], [-6.85, -3.96, 18.18], [-6.85, -1.32, 21.47], [-4.57, -2.64, 23.36], [-6.85, -3.96, 25.24], [-4.64, -2.61, 28.55], [-6.87, -1.3, 30.51], [-6.77, -4.02, 32.3], [-9.14, 2.63, 7.32], [-6.86, 1.31, 9.21], [-9.14, -0.0, 11.08], [-6.85, 1.32, 14.41], [-9.14, 2.64, 16.3], [-9.14, 0.0, 18.18], [-9.14, 2.64, 21.47], [-6.85, 1.32, 23.36], [-9.14, 0.0, 25.24], [-6.87, 1.27, 28.54], [-9.15, 2.63, 30.4], [-9.3, -0.03, 32.29], [-4.57, 2.63, 7.32], [-2.29, 1.31, 9.21], [-4.57, -0.0, 11.08], [-2.28, 1.32, 14.41], [-4.57, 2.64, 16.3], [-4.57, 0.0, 18.18], [-4.57, 2.64, 21.47], [-2.28, 1.32, 23.36], [-4.57, 0.0, 25.24], [-2.24, 1.35, 28.49], [-4.55, 2.68, 30.32], [-4.57, 0.14, 32.29], [-6.86, 6.59, 7.32], [-4.57, 5.27, 9.21], [-6.86, 3.95, 11.08], [-4.57, 5.28, 14.41], [-6.85, 6.6, 16.3], [-6.85, 3.96, 18.18], [-6.85, 6.6, 21.47], [-4.57, 5.28, 23.36], [-6.85, 3.96, 25.24], [-4.59, 5.29, 28.41], [-6.85, 6.57, 30.35], [-6.84, 3.89, 32.27], [-9.14, -5.28, 7.32], [-9.14, 5.27, 9.21], [-2.29, 11.87, 11.08], [-9.14, 5.28, 14.41], [-9.14, -5.28, 16.3], [0.0, 0.0, 18.18], [-9.14, -5.28, 21.47], [-9.14, 5.28, 23.36], [0.0, 0.0, 25.24], [-9.16, 5.25, 28.51], [-9.14, -5.22, 30.39], [-0.01, 0.04, 32.27], [-2.29, 6.59, 7.32], [-9.14, -2.64, 9.21], [-2.29, 3.95, 11.08], [-9.14, -2.64, 14.41], [-2.28, 6.6, 16.3], [-2.28, 3.96, 18.18], [-2.28, 6.6, 21.47], [-9.14, -2.64, 23.36], [-2.28, 3.96, 25.24], [-9.12, -2.57, 28.54], [-2.36, 6.61, 30.34], [-2.28, 4.02, 32.26], [-2.29, -1.32, 7.32], [-2.29, 9.23, 9.21], [-4.57, 7.91, 11.08], [-2.28, 9.23, 14.41], [-2.28, -1.32, 16.3], [-4.57, 7.92, 18.18], [-2.28, -1.32, 21.47], [-2.28, 9.23, 23.36], [-4.57, 7.92, 25.24], [-2.34, 9.29, 28.51], [-2.33, -1.28, 30.4], [-4.65, 7.97, 32.28], [-8.98, -3.52, 46.43], [-7.41, -3.87, 44.13], [-1.4, 4.74, 41.87], [-8.98, -3.52, 39.63], [-7.42, -3.87, 37.38], [-7.9, -2.33, 35.09], [-4.53, 5.43, 46.43], [-2.96, 5.09, 44.13], [-6.09, 5.78, 41.87], [-4.53, 5.43, 39.64], [-2.98, 5.08, 37.38], [-3.45, 6.6, 35.09], [-2.48, 3.56, 46.43], [-0.92, 3.21, 44.13], [-4.04, 3.91, 41.87], [-2.49, 3.56, 39.62], [-0.93, 3.22, 37.38], [-1.4, 4.74, 35.04], [-0.44, 1.68, 46.43], [-8.01, -6.58, 44.13], [-2.0, 2.03, 41.87], [-0.44, 1.68, 39.62], [-8.03, -6.59, 37.37], [-8.51, -5.05, 35.1], [-6.93, -5.4, 46.43], [-7.65, 6.13, 44.13], [-8.49, -5.05, 41.87], [-6.94, -5.4, 39.62], [-7.67, 6.14, 37.36], [-5.87, -4.22, 35.02], [-7.17, 4.6, 46.43], [-5.61, 4.25, 44.13], [-8.73, 4.95, 41.87], [-7.17, 4.61, 39.62], [-5.62, 4.25, 37.37], [-6.09, 5.79, 35.09], [-5.13, 2.72, 46.43], [-3.56, 2.38, 44.13], [-6.69, 3.07, 41.87], [-5.13, 2.72, 39.61], [-3.58, 2.36, 37.37], [-4.05, 3.91, 35.08], [-3.08, 0.85, 46.43], [-1.52, 0.5, 44.13], [-4.64, 1.2, 41.87], [-3.08, 0.85, 39.63], [-1.53, 0.5, 37.37], [-2.01, 2.03, 35.09], [-3.32, 10.85, 46.43], [-10.9, 2.59, 44.13], [-2.6, -0.68, 41.87], [-3.33, 10.85, 39.62], [-10.91, 2.59, 37.37], [-9.1, -7.76, 35.01], [-10.42, 1.06, 46.43], [-8.85, 0.71, 44.13], [-2.84, 9.32, 41.87], [-10.42, 1.06, 39.63], [-8.87, 0.71, 37.38], [-9.33, 2.25, 35.1], [-9.82, 3.77, 46.43], [-8.25, 3.42, 44.13], [-9.09, -7.76, 41.87], [-9.82, 3.76, 39.62], [-8.25, 3.42, 37.38], [-8.74, 4.96, 35.09], [-7.77, 1.89, 46.43], [-6.21, 1.54, 44.13], [-9.33, 2.24, 41.87], [-7.77, 1.89, 39.63], [-6.22, 1.56, 37.34], [-6.7, 3.08, 35.02], [-5.73, 0.02, 46.43], [-4.16, -0.33, 44.13], [-7.29, 0.36, 41.87], [-5.73, 0.03, 39.62], [-4.18, -0.33, 37.38], [-4.64, 1.2, 35.04], [-3.68, -1.86, 46.43], [-4.4, 9.67, 44.13], [-5.25, -1.51, 41.87], [-3.69, -1.86, 39.62], [-4.42, 9.65, 37.37], [-2.6, -0.69, 35.1], [-3.92, 8.14, 46.43], [-2.36, 7.79, 44.13], [-5.49, 8.49, 41.87], [-3.92, 8.14, 39.62], [-2.35, 7.79, 37.36], [-2.84, 9.32, 35.09], [-1.88, 6.27, 46.43], [-9.45, -2.0, 44.13], [-3.44, 6.61, 41.87], [-1.88, 6.27, 39.62], [-9.47, -2.0, 37.35], [-9.94, -0.45, 35.02], [-8.37, -0.82, 46.43], [-6.81, -1.16, 44.13], [-9.94, -0.47, 41.87], [-8.38, -0.82, 39.62], [-6.82, -1.16, 37.38], [-7.29, 0.36, 35.09], [-6.33, -2.69, 46.43], [-4.76, -3.04, 44.13], [-7.89, -2.34, 41.87], [-6.32, -2.69, 39.62], [-4.77, -3.05, 37.34], [-5.26, -1.51, 35.08], [-6.57, 7.31, 46.43], [-5.0, 6.96, 44.13], [-5.85, -4.22, 41.87], [-6.58, 7.31, 39.61], [-5.01, 6.96, 37.38], [-5.48, 8.49, 35.02]], "largest_force_eV_per_A": 0.034}, "notes_on_the_results": {"warnings": ["The comparison with measurements had no search of the whole zone, and took every spin–orbit shift from r²SCAN, so it doesn't test how the edges of PbI₂ are found here."]}, "run_times": ["structure search with the learned potential PET-MAD and D3 (198 atoms): 230 s on 16 vCPUs (AMD EPYC).", "r²SCAN+rVV10 potentials and edges of a bulk crystal in our DFT code (6 atoms): 5 s on 16 vCPUs (AMD EPYC).", "HSE06 band edges of a bulk crystal in our DFT code (6 atoms): 16 s on 16 vCPUs (AMD EPYC).", "r²SCAN+rVV10 relaxation of a slab in our DFT code, 3 runs (84 to 198 atoms): 76 to 607 s each on 16 vCPUs (AMD EPYC, Intel Xeon).", "r²SCAN+rVV10 single point of a slab in our DFT code (198 atoms): 584 s on 60 vCPUs (AMD EPYC).", "r²SCAN+rVV10 single point of a slab in our DFT code, 2 runs (84 to 114 atoms): 139 to 243 s each on 16 vCPUs (AMD EPYC).", "HSE06 band edges of PbI₂, at listed points and over the zone, in our DFT code (6 atoms): 19 s on 16 vCPUs (Intel Xeon).", "HSE06 band edges of PbI₂ over the zone, without and with spin–orbit coupling, each started from r²SCAN, in our DFT code (6 atoms): 486 s on 16 vCPUs (Intel Xeon)."]}